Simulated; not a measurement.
{"formula": "CoGaGe", "space_group": "P4/nmm", "property": "plasma frequency and Fermi velocity", "method": {"name": "r²SCAN", "program": "The DFT code and BoltzTraP2 26.3.1", "known_error": "In our tests on 28 metals, its plasma frequencies missed the measured ones by 13% in the median and were mostly too high, most of all in the magnets Fe and FeSn, at 1.7 and 2.6 times the measured."}, "notes": ["BoltzTraP2 interpolated the bands from 767 irreducible k-points. The sums over the Fermi surface are at 300 K, without spin–orbit coupling. The plasma frequency is Drude's, unscreened. All electrons are taken to have one mean free path λ, which isn't calculated. Correlations that make electrons heavier are left out.", "These are the figures of the magnetic order that is given, and can change much with that order.", "The remaining notes are on the crystal's structure and ground state.", "r²SCAN can give a metal moments that are too large, or that the real one lacks, and can choose the wrong order."], "caution": "The crystal's structure or ground state is in some doubt; see the notes after the results.", "structure": {"origin_choice": 2, "cell": {"a": 3.959, "c": 5.433}, "sites": [["Co", "2a", 0.75, 0.25, 0], ["Ga", "2c", 0.25, 0.25, 0.279], ["Ge", "2c", 0.25, 0.25, 0.7369]], "relaxed_in": "r²SCAN", "starting_structure": "a guess, made by putting other elements into another crystal's structure, and relaxing or resizing it with learned potentials"}, "values": {"plasma_frequency_eV": 4.06, "rms_fermi_velocity_1e5_m_per_s": 5.45, "resistivity_times_mean_free_path_1e-16_ohm_m2": 16.7, "lowest_plasma_frequency_eV": 2.8, "highest_plasma_frequency_eV": 4.56, "resistivity_times_mean_free_path_along_best_axis_1e-16_ohm_m2": 13.2, "resistivity_times_mean_free_path_along_worst_axis_1e-16_ohm_m2": 35.7}, "ground_state": {"method": "r²SCAN", "program": "dft", "energy_above_hull_meV_per_atom": 0, "magnetic_order": "antiferromagnetic", "kind_of_order_is_decided_in_this_method": false}, "notes_on_the_results": {"notes": ["The plasma frequency is 4.56 eV in the ab plane and 2.80 along c, with a root mean square of 4.06.", "The resistivity times λ is 13.2 × 10⁻¹⁶ Ω m² in the ab plane and 35.7 along c, with a harmonic mean of 16.7.", "The remaining notes are on the crystal's structure and ground state.", "Learned potentials relaxed some other structures of this formula and put them higher, and DFT didn't calculate them, so one may still be lower.", "The magnetic order is undecided, since the lowest states are too close to rank with confidence."]}, "run_times": {"this_property": ["r²SCAN single point with band energies, 8 runs (12 atoms, 486 k-points, spin-polarised): from 11 s (bands at 56 k-points) to 32 s (bands at 320 k-points) on 16 vCPUs (AMD EPYC), summing to 3.0 min.", "BoltzTraP2, band interpolation and Boltzmann transport, 4 runs (12 atoms, 12 bands): from 4 s (315 irreducible k-points) to 7 s (767 irreducible k-points) on 4 vCPUs (AMD EPYC), summing to 22 s.", "Together these used 50 vCPU-minutes."]}}